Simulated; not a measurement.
{"formula": "Ra3In2O6", "space_group": "I4/mmm", "property": "orbital make-up of the electronic states", "method": {"name": "r²SCAN, with Löwdin's projections of the states", "program": "our DFT code", "known_error": "In our tests on 61 crystals, our DFT code and VASP agreed within 0.05 eV on a centre and 1 point on a share nine times in ten, but another choice of orbitals often changes a share by 10 to 60% of itself, and typically moves a centre by 0.1 eV, or by 0.3 for an early metal's d and 0.7 for a metal's p."}, "notes": ["Our DFT code projects the states on free atoms' orbitals, made orthogonal by Löwdin's method, and our own script averages over energy, so counts and shares are approximate.", "A shell's centre is the mean energy of the middle 80% of its filled states, over all its element's atoms, and its marks are the means around their 10% and 90% points. Its count includes its share of the bonds, so a formally empty shell has one too.", "What a shell has below the lowest energy that is counted, as in the 2s bands of N, O and F, is left out, so its count can be short.", "Energies are from the valence-band top, and states are counted down to −12 eV, or −17 for In 5s. A shell may have gaps between its marks, so its centre is a mean and needn't be a level. Weight in a distant band can pull a mark far out, and the centre too.", "The shares of the highest filled and the lowest empty state are means over any states that are degenerate with them. Those within 0.3 eV can differ, since a flatter band nearby can outweigh that state.", "The rest of the states lies in shells that aren't named, such as most elements' outer s, or in no orbital, as between the atoms. At the lowest empty state it is so large that the named shells are a poor description. Most metals' empty p shells aren't projected on, so their neighbours' counts and shares take in part of that weight.", "The empty d shell of Ra is projected on for the shares, and not for the counts.", "The d shell of Ra is wide enough to take in part of the neighbours' states, so its weight in the filled states can be too high.", "These states are calculated without spin–orbit coupling, which would split In 5p.", "The remaining notes are on the crystal's structure and ground state.", "Nearly all the compounds of Ra from which the hull is built are copies of like elements' compounds, so a missing competing phase is likelier than usual.", "The gap of an oxide of Zn, Cd, In or tetravalent Sn in r²SCAN is often half the real one."], "structure": {"cell": {"a": 4.248, "c": 22.428}, "sites": [["Ra", "2a", 0, 0, 0], ["Ra", "4e", 0, 0, 0.1832], ["In", "4e", 0, 0, 0.3971], ["O", "4e", 0, 0, 0.3042], ["O", "8g", 0, 0.5, 0.0853]], "relaxed_in": "r²SCAN", "starting_structure": "a guess, made by putting other elements into another crystal's structure, with its cell estimated from like compounds, by learned potentials and a fit to DFT's volumes"}, "values": {"filled_shells": {"In 5s": {"electrons_per_atom": 0.6, "centre_eV": -4.81, "lower_mark_eV": -8.0, "upper_mark_eV": -3.3}, "In 5p": {"electrons_per_atom": 0.8, "centre_eV": -2.8, "lower_mark_eV": -7.5, "upper_mark_eV": -1.3}, "O 2p": {"electrons_per_atom": 5.2, "centre_eV": -1.35, "lower_mark_eV": -3.7, "upper_mark_eV": -0.5}}, "shares_within_0.3_eV_of_the_valence_band_top_percent": {"O 2p": 95, "Ra 6d": 1, "the rest": 4}, "shares_within_0.3_eV_of_the_conduction_band_bottom_percent": {"In 5s": 25, "O 2p": 21, "Ra 6d": 10, "In 5p": 9, "the rest": 36}, "shares_of_the_highest_filled_state_percent": {"O 2p": 94, "the rest": 6}, "shares_of_the_lowest_empty_state_percent": {"In 5s": 26, "O 2p": 16, "Ra 6d": 8, "In 5p": 8, "the rest": 42}}, "ground_state": {"method": "r²SCAN", "program": "our DFT code", "energy_above_hull_meV_per_atom": 0, "magnetic_order": "none"}, "run_times": {"this_property": ["Our DFT code, r²SCAN single point with density of states, 2 runs (11 atoms, 6×6×6 k-mesh, 13×13×13 k-mesh for the density of states): 17 to 34 s each on 16 vCPUs.", "Of these, the runs added for the analysis of the shells (methods run: r²SCAN) used 9.1 vCPU-minutes.", "Of these, the runs added for the analysis of the band edges (methods run: r²SCAN) used 4.5 vCPU-minutes.", "A calculation may also rest on runs that weren't added for it."]}}